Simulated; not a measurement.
{"series": "Wet etching by HF₂⁻, with 2 further water molecules: Si–NHSiH₃, with OH or F on the centre", "what_changes": "the number of F groups on the centre", "about": "These values are gathered from the members' own records, and the series may have further members that aren't given here. A pair of members is compared in the methods that have both. The methods disagree on it if two put it in opposite orders, each by more than any stated margin, and it's otherwise too close to tell if one is within that margin. Signs are counted likewise. A percentage is null where the mean size is within the margin. Agreement between methods doesn't show that they're right.", "quantities": [{"quantity": "the free-energy barrier at 25 °C, in kJ/mol, as the largest rise from the separate reactants, their complex or an intermediate", "methods_and_checks": ["Each cluster is a free molecule, whose name gives the bond that breaks after a dash, or as atoms 1 and 2 of its SMILES, and one step's rate isn't a film's etch rate. The functionals' values are def2-TZVPD single points by PySCF 2.15.1, in SMD water unless another continuum is named, on B3LYP-D4's structures, which a learned potential proposed, and with B3LYP-D4's vibrations. Any CCSD(T) is Psi4 1.11's DLPNO, with MP2's correction to the basis limit and ωB97M-V's solvation. The separate reactants are the cluster alone, and the etchant with its waters, each at 1 mol/L but for water, which is pure. Every method's barrier is along the path whose top is the lowest found by ωB97M-V, though it may start from a minimum beside that path, and every method's highest free energy is on that same path, which needn't be the lowest by the other methods. These calculations missed their check against measurements. ωB97M-V's barriers are 13 kJ/mol (17%) off on average for molecules in water, and order 49 of 53 clearly different pairs rightly, but its differences are about as far off as the measured ones are large. Against films' etch rates it's 27 kJ/mol (30%) off for Si, Ge and their compounds, and 44 (54%) too low for metals' oxides. It orders only 24 of 35 clear pairs of films rightly, and wrongly makes nitride faster than silica in dilute HF, and Ge slower than Si in H₂O₂."], "members": [{"member": "Si(OH)₃–NHSiH₃", "note": "Associative.", "ωB97M-V": 63.9, "PBE0-D3(BJ)": 58.6, "r²SCAN-D4": 49.6, "LC-ωPBE-D3(BJ)": 63.3, "CCSD(T)": 72.1, "ωB97M-V in C-PCM": 67.8}, {"member": "SiF₃–NHSiH₃", "note": "Associative. Its record lists a doubt.", "PBE0-D3(BJ)": 34.1, "r²SCAN-D4": 31.3, "LC-ωPBE-D3(BJ)": 37.0, "CCSD(T)": 36.0, "ωB97M-V in C-PCM": 31.7}]}, {"quantity": "the path's highest free energy above the separate reactants at 25 °C, in kJ/mol", "methods_and_checks": ["Each cluster is a free molecule, whose name gives the bond that breaks after a dash, or as atoms 1 and 2 of its SMILES, and one step's rate isn't a film's etch rate. The functionals' values are def2-TZVPD single points by PySCF 2.15.1, in SMD water unless another continuum is named, on B3LYP-D4's structures, which a learned potential proposed, and with B3LYP-D4's vibrations. Any CCSD(T) is Psi4 1.11's DLPNO, with MP2's correction to the basis limit and ωB97M-V's solvation. The separate reactants are the cluster alone, and the etchant with its waters, each at 1 mol/L but for water, which is pure. Every method's barrier is along the path whose top is the lowest found by ωB97M-V, though it may start from a minimum beside that path, and every method's highest free energy is on that same path, which needn't be the lowest by the other methods. These calculations missed their check against measurements. ωB97M-V's barriers are 13 kJ/mol (17%) off on average for molecules in water, and order 49 of 53 clearly different pairs rightly, but its differences are about as far off as the measured ones are large. Against films' etch rates it's 27 kJ/mol (30%) off for Si, Ge and their compounds, and 44 (54%) too low for metals' oxides. It orders only 24 of 35 clear pairs of films rightly, and wrongly makes nitride faster than silica in dilute HF, and Ge slower than Si in H₂O₂."], "members": [{"member": "Si(OH)₃–NHSiH₃", "ωB97M-V": 63.9, "PBE0-D3(BJ)": 58.6, "r²SCAN-D4": 49.6, "LC-ωPBE-D3(BJ)": 63.3, "CCSD(T)": 72.1, "ωB97M-V in C-PCM": 67.8}, {"member": "SiF₃–NHSiH₃", "ωB97M-V": 29.7, "PBE0-D3(BJ)": 34.1, "r²SCAN-D4": 23.0, "LC-ωPBE-D3(BJ)": 37.0, "CCSD(T)": 36.0, "ωB97M-V in C-PCM": 31.7}], "agreement": {"margin": 4.0, "all methods": {"on_each_member's_sign": {"agree": 2, "disagree": 0}, "on_each_pair's_order": {"agree": 1, "disagree": 0}}, "PBE0-D3(BJ) against ωB97M-V": {"on_each_member's_sign": {"agree": 2, "disagree": 0}, "on_each_pair's_order": {"agree": 1, "disagree": 0}, "mean_difference": -0.45, "mean_absolute_difference_as_percent_of_the_mean_size": 10.4, "mean_absolute_difference_in_changes_between_members_as_percent_of_their_mean_size": 28.4}, "r²SCAN-D4 against ωB97M-V": {"on_each_member's_sign": {"agree": 2, "disagree": 0}, "on_each_pair's_order": {"agree": 1, "disagree": 0}, "mean_difference": -10.5, "mean_absolute_difference_as_percent_of_the_mean_size": 22.4, "mean_absolute_difference_in_changes_between_members_as_percent_of_their_mean_size": 22.2}, "LC-ωPBE-D3(BJ) against ωB97M-V": {"on_each_member's_sign": {"agree": 2, "disagree": 0}, "on_each_pair's_order": {"agree": 1, "disagree": 0}, "mean_difference": 3.35, "mean_absolute_difference_as_percent_of_the_mean_size": 8.4, "mean_absolute_difference_in_changes_between_members_as_percent_of_their_mean_size": 23.1}, "CCSD(T) against ωB97M-V": {"on_each_member's_sign": {"agree": 2, "disagree": 0}, "on_each_pair's_order": {"agree": 1, "disagree": 0}, "mean_difference": 7.25, "mean_absolute_difference_as_percent_of_the_mean_size": 15.5, "mean_absolute_difference_in_changes_between_members_as_percent_of_their_mean_size": 5.6}, "ωB97M-V in C-PCM against ωB97M-V": {"on_each_member's_sign": {"agree": 2, "disagree": 0}, "on_each_pair's_order": {"agree": 1, "disagree": 0}, "mean_difference": 2.95, "mean_absolute_difference_as_percent_of_the_mean_size": 6.3, "mean_absolute_difference_in_changes_between_members_as_percent_of_their_mean_size": 5.6}}}]}